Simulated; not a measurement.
{"formula": "Ba3YTc2O9", "space_group": "P6_3/mmc", "property": "magnetic ground state among collinear orders", "method": {"name": "r²SCAN", "program": "dft", "known_error": "On oxides and halides that come out as metals without a U in our tests, it told rightly whether a magnet has a net moment or is an antiferromagnet in 25 of 44, and gave moments to 32 of 38 that have no magnetic order. Its competing phases and elements may have used any of our builds. Put on one zero, their energies agreed within 0.13 meV per atom in nine of ten, but about one magnetic run in fifty ended in another state."}, "notes": ["The moments are spins alone, and a site's is that within a sphere whose radius is about 0.4 of its atom's shortest bond. That holds only a third to three quarters of a 4d or 5d ion's spin.", "A label such as O2 counts that element's sites, in the structure's order.", "Without a U, r²SCAN can turn an insulating oxide or halide with moments into a metal.", "r²SCAN can give a metal moments that are too large, or that the real one lacks, and can choose the wrong order."], "caution": "Some of these results are doubtful; see the notes after them.", "values": {"magnetic_order": "antiferromagnetic", "kind_of_order_is_decided_in_this_method": true, "net_moment_μB_per_formula_unit": 0.0, "site_moments_μB": {"Tc": [1.05, -1.05], "O2": [0.05, -0.05]}, "list_of_orders": [{"order": "the ground state's order (spins opposed in all of the Tc–Tc pairs at 2.46 Å and none at 5.84 Å)", "energy_meV_per_magnetic_atom": -17.5}, {"order": "spins opposed in all of the Tc–Tc pairs at 2.46 Å and all at 5.84 Å", "energy_meV_per_magnetic_atom": -5.0}, {"order": "spins opposed in half of the Tc–Tc pairs at 2.46 Å and half at 5.84 Å", "energy_meV_per_magnetic_atom": -3.3}, {"order": "spins opposed in all of the Tc–Tc pairs at 2.46 Å and 1/3 at 5.84 Å", "energy_meV_per_magnetic_atom": -1.5}, {"order": "parallel spins (0.8 μB on Tc)", "energy_meV_per_magnetic_atom": 0}]}, "structure": {"cell": {"a": 5.927, "c": 14.401}, "sites": [["Ba", "2b", 0, 0, 0.25], ["Ba", "4f", "1/3", "2/3", 0.0987], ["Y", "2a", 0, 0, 0], ["Tc", "4f", "1/3", "2/3", 0.6639], ["O", "6h", 0.5082, 0.0164, 0.25], ["O", "12k", 0.1759, 0.3518, 0.5895]], "relaxed_in": "r²SCAN", "starting_structure": "a guess, made by putting other elements into another crystal's structure, and relaxing or resizing it with learned potentials"}, "ground_state": {"method": "r²SCAN", "program": "dft", "energy_above_hull_meV_per_atom": 7}, "notes_on_the_results": {"notes": ["By their coarse meshes of k-points, the list's energies can be several meV off.", "Spins are opposed in all of the Tc–Tc pairs at 2.48 Å. The spins form (001) layers 2.5 to 4.7 Å apart, two up and two down.", "This is the lowest state found from 14 collinear starts. The list's distances and energies, per Tc, are from rougher runs with fewer k-points, on the structure relaxed from parallel spins. With the two compared states relaxed and with the full k-points, this state lies 21 meV per Tc below parallel spins. The list leaves out further states, from +2.3 up.", "The Tc ions lie on a symmetry axis and, by a rough count from the net moment, may have their d level partly filled. Uniform strains that split it led to no clearly lower state, but no run started from a Jahn–Teller distortion that alternates from ion to ion. So r²SCAN could have missed a gap that needs such a distortion, or an order of the orbitals or charges.", "The ground state's Fermi level lies about 0.2 eV below a gap of about 1.0 eV, with 2 holes between them for every 30 atoms."]}}